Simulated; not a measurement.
{"property": "energy of slip along a plane", "host": "Si", "host_structure": "diamond-cubic", "slip": "slip by 1/2[1 -1 0] on (1 1 0)", "series": ["The slip by 1/2[1 -1 0] on (1 1 0) in diamond-cubic crystals", "Slip in diamond-cubic Si"], "definition": "It's the generalised stacking-fault energy: the excess over the perfect crystal, for each unit of area, as the crystal above a plane slips on that below. Its highest value is the unstable fault energy, and isn't a dislocation's Peierls barrier. On the straight path the atoms and the cell relax only along the normal. Its second half mirrors its first. On the free path they also relax sideways, at right angles to the vector. No atom relaxes along the vector, and the plane keeps its smallest cell, so a lower route may exist.", "method": "r²SCAN, with plane waves and PAW, in a leaning periodic cell of 22 atoms with no vacuum, and one slip plane in its 21 Å. The learned potential PET-MAD mapped 143 shifts, up to 1.4 Å to either side of the straight path. Its lowest route gave the free path's starts. The plane waves faded out smoothly about a cutoff of 300 eV, with Gaussian smearing of 0.05 eV, and energies are taken to zero width. It was relaxed on 7×5×1 (generalised) k-points, and its energy is on 12×9×1 (generalised). The DFT code's search for lower electronic states ran on each final structure, and included magnetic ones. HSE06, PBEsol and LDA repeated the highest points as single points on r²SCAN's structures, at 300, 300 and 300 eV. The structures were scaled by 0.998 for PBEsol and 0.992 for LDA, which brings the pure host to that functional's own volume. HSE06 took the coarser mesh, and its energies add r²SCAN's change from that to the finer one. There is no spin–orbit coupling, and no vibration or temperature. Neighbours are listed out to 2.88 Å, or to 1.22 times the nearest one's distance if that is more.", "known_errors": "The energy of slip hasn't been checked against measurements. Cells half as long again moved six curves' tops by 0.3% on average. A search on a wider grid, with about four times the points, found no lower unbroken path for any of 20 curves drawn at random.", "geometry_r2SCAN": {"vector_in_the_printed_cells_ang": [3.85, 0.0, 0.0], "its_length_ang": 3.85, "gap_between_the_atomic_planes_ang": 1.925}, "straight_path": {"highest_energy_mJ_per_m2": {"r2SCAN": 2122, "HSE06": 2200, "PBEsol": 1601, "LDA": 1647}, "agreement": "The methods agree on the sign. They span 599, or 32% of their mean size.", "its_share_of_the_vector": 0.5, "steepest_slope_r2SCAN_GPa": 19.45, "curve_r2SCAN": {"share_of_the_vector": [0.071, 0.143, 0.214, 0.286, 0.357, 0.429, 0.5], "energy_mJ_per_m2": [66.6, 269, 608, 1075, 1598, 1997, 2122], "restoring_stress_GPa": [4.85, 9.81, 14.8, 18.83, 17.79, 10.14, 0.0], "expansion_along_the_normal_ang": [-0.01, -0.04, -0.08, -0.13, -0.22, -0.37, -0.44], "gap_on_the_mesh_eV": [0.73, 0.6, 0.4, 0.11, 0.0, 0.0, 0.0], "shortest_distance_across_the_plane_ang": ["Si–Si 2.36", "Si–Si 2.38", "Si–Si 2.42", "Si–Si 2.48", "Si–Si 2.56", "Si–Si 2.62", "Si–Si 2.78"]}, "at_the_highest_point_r2SCAN": {"on_the_coarser_mesh_mJ_per_m2": 2131, "nearest_inequivalent_atoms": [{"element": "Si", "height_ang": -4.59, "neighbours_ang": "2 Si at 2.354, 2 Si at 2.358", "bader_charge_e": 0.0}, {"element": "Si", "height_ang": -2.68, "neighbours_ang": "1 Si at 2.352, 2 Si at 2.358, 1 Si at 2.366", "bader_charge_e": -0.01}, {"element": "Si", "height_ang": -0.74, "neighbours_ang": "2 Si at 2.358, 1 Si at 2.366, 2 Si at 2.785", "bader_charge_e": 0.01}], "cell_ang": [[3.85, 0.0, 0.0], [0.0, 5.445, 0.0], [0.0, -2.722, 20.732]], "atoms_ang": ["Si 1.925 2.722 1.203", "Si 0.000 4.083 1.203", "Si 0.000 0.000 3.127", "Si 1.925 1.361 3.127", "Si 1.925 2.722 5.050", "Si 0.000 4.083 5.050", "Si 0.000 0.000 6.968", "Si 1.925 1.361 6.968", "Si 1.925 2.722 8.904", "Si 0.000 4.083 8.904", "Si 1.925 0.000 10.386", "Si 0.000 1.361 10.386", "Si 0.000 2.722 12.321", "Si 1.925 -1.361 12.321", "Si 1.925 0.000 14.240", "Si 0.000 1.361 14.240", "Si 0.000 2.722 16.162", "Si 1.925 -1.361 16.162", "Si 1.925 0.000 18.086", "Si 0.000 1.361 18.086", "Si 0.000 2.722 20.011", "Si 1.925 -1.361 20.011"]}}, "free_path": "It leapt 2.7 Å sideways between two points, past a ridge that wasn't calculated, so it gives no barrier.", "perfect_crystal_r2SCAN": {"space_group": "Fd-3m (227)", "unstrained_cell_to_which_the_indices_refer": {"a_ang": 5.444, "b_ang": 5.444, "c_ang": 5.444, "alpha": 90.0, "beta": 90.0, "gamma": 90.0}, "bulk_modulus_at_fixed_shape_and_sites_GPa": 97, "unstrained_gap_eV": 0.77, "atoms": [{"element": "Si", "neighbours_ang": "4 Si at 2.358", "bader_charge_e": 0.0}]}, "run_times": ["r²SCAN relaxation of the perfect crystal, in the DFT code (2 atoms): 6 s on 8 vCPUs (AMD EPYC).", "a search of paths of slip on the learned potential PET-MAD (14 atoms): 21 s on 16 vCPUs (Intel Xeon).", "r²SCAN single points of the perfect crystal, in the DFT code (22 atoms): 31 s on 8 vCPUs (AMD EPYC).", "r²SCAN relaxations and single points along a slip, in the DFT code, 4 runs (22 atoms): 38 to 464 s each on 16 vCPUs (AMD EPYC).", "HSE06 single points on r²SCAN's structures, in the DFT code (22 atoms): 17 s on one H200.", "PBEsol search for the perfect crystal's volume, in the DFT code (2 atoms): 4 s on 8 vCPUs (AMD EPYC).", "PBEsol single points on r²SCAN's structures, in the DFT code (22 atoms): 29 s on 16 vCPUs (AMD EPYC).", "LDA search for the perfect crystal's volume, in the DFT code (2 atoms): 4 s on 8 vCPUs (AMD EPYC).", "LDA single points on r²SCAN's structures, in the DFT code (22 atoms): 37 s on 16 vCPUs (AMD EPYC)."]}